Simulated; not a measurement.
{"property": "how strain changes a point defect's energies", "host": "SiGe ordered as zinc blende", "formula": "SiGe", "defect": "an interstitial Cr", "symbol": "Cr_i", "method": "Plane-wave PAW DFT, in a supercell of 256 sites with one k-point away from Γ, Gaussian smearing of 0.01 eV and no symmetry, at 0 K and without vibrations, dispersion or spin–orbit coupling. Each charge starts from its own lowest site, structure and spin, which a search of many sites, rebonded shapes and random moves had found in r²SCAN and HSE06, without strain. HSE06 relaxed the atoms to 0.005 eV/Å without strain, and to 0.01 at each strain of the series. DD-r²SCAN and r²SCAN each moved the atoms again, without strain. Each method has its own lattice and elastic constants, and its cutoff's middle is 390 eV in HSE06, 570 eV in DD-r²SCAN and 570 eV in r²SCAN. DD-r²SCAN is a dielectric-dependent global hybrid on r²SCAN, whose 7.7% of exact exchange is the inverse of r²SCAN's optical permittivity. G₀W₀ gives only the slope of the host's gap, on r²SCAN's orbitals and lattice and among 6×6×6 k-points. Each relaxed cell was searched for lower electronic states, with an open shell's net spin held. A strained one starts from the unstrained structure and magnetic order, so another form may come lower under strain. Dipoles come from the stress less the perfect supercell's, averaged over the defect's own symmetry. Charged formation energies have Kumagai and Oba's correction, with r²SCAN's static permittivity and its slope in the strain. Their dipoles take the band edge's own slope, in place of the program's estimated offset.", "known_error": "Against measurements, and as a share of their mean size, HSE06 missed the volumes of 12 dopants in Si, Ge, GaAs and diamond by 20% on average, the pressure shifts of 16 levels in Si, Ge, GaAs and InP by 19%, and the traceless dipoles of 6 defects in Si and diamond by 26%, with every clear sign right. Most of those levels' shifts are largely the band's own. No other host was checked, and so no oxide or nitride.", "definitions": "Strain and stress are positive in tension. The conventional cell's a lies along x and its b in the plane of x and y, and tensors are listed as xx, yy, zz, yz, xz and xy. The elastic dipole is minus the formation energy's slope in the strain, with the atoms' chemical potentials fixed. The relaxation volume is that energy's slope in the pressure, where 1 Å³ is 6.24 meV/GPa. It's the crystal's change of volume at a fixed number of sites. An atom's listed neighbours are only its nearest, and may leave out bonds that are over about a tenth longer. A charged defect's values depend on where its electrons go, and have the Fermi level tied to the valence band's top unless they name the conduction band. Where a strain splits either edge, dipoles and slopes take its mean, while the series takes the highest valence state and the lowest conduction one. Under biaxial strain the crystal is a film on the named plane with a free face, and under uniaxial stress a bar along the named direction with free sides, both by linear elasticity.", "notes": [], "host_crystal": {"space_group": "F-43m", "a_b_c_Å": {"HSE06": [5.551, 5.551, 5.551], "DD-r²SCAN": [5.538, 5.538, 5.538], "r²SCAN": [5.547, 5.547, 5.547]}, "volume_per_atom_Å3": {"HSE06": 21.38, "DD-r²SCAN": 21.24, "r²SCAN": 21.33}, "bulk_modulus_GPa": {"HSE06": 85, "DD-r²SCAN": 87, "r²SCAN": 84}, "elastic_constants_in_HSE06_GPa": {"C11": 150, "C12": 53, "C44": 76}, "band_gap_eV": {"HSE06": 1.1, "DD-r²SCAN": 1.08, "r²SCAN": 0.77}, "gap_under_pressure_meV_per_GPa": {"HSE06": -17.6, "DD-r²SCAN": -16.5, "r²SCAN": -17.6, "G₀W₀": -11.4}, "dipole_to_add_per_unit_charge_for_the_conduction_band_in_HSE06_eV": [-1.5, -1.5, -1.5, 0.0, 0.0, 0.0]}, "states": [{"charge": 1, "net_spin_μB": 5, "structure_in_HSE06": {"point_group_within_0.04_Å": "-43m", "in_words": "One Cr lies between the sites, with 4 Si at 2.51 Å and 6 Ge at 2.82 Å. The largest moments, in μB, are 3.85 on Cr, 0.10 on Si, 0.10 on Si and 0.10 on Si.", "nearest_atoms_Å": ["Cr 0.00 0.00 0.00", "Si -1.45 -1.45 1.45", "Si 1.45 1.45 1.45", "Si 1.45 -1.45 -1.45", "Si -1.45 1.45 -1.45", "Ge 0.00 0.00 2.82", "Ge 0.00 0.00 -2.82", "Ge 0.00 -2.82 0.00", "Ge 2.82 0.00 0.00", "Ge -2.82 0.00 0.00", "Ge 0.00 2.82 0.00"]}, "Bader_charges_and_volumes_in_HSE06": "Cr +0.68 e and 12.7 Å³; the perfect host's Ge -0.29 e and 23.2 Å³; the perfect host's Si +0.29 e and 19.6 Å³", "elastic_dipole_eV": {"HSE06": [6.1, 6.1, 6.1, 0.0, 0.0, 0.0], "DD-r²SCAN": [6.0, 6.0, 6.0, 0.0, 0.0, 0.0], "r²SCAN": [5.7, 5.7, 5.7, 0.0, 0.0, 0.0]}, "relaxation_volume_Å3": {"HSE06": 11.5, "DD-r²SCAN": 11.1, "r²SCAN": 10.9}, "relaxation_volume_with_the_Fermi_level_at_the_conduction_band_Å3": {"HSE06": 8.6, "DD-r²SCAN": 8.5, "r²SCAN": 8.1}, "slopes_of_the_formation_energy": {"meV_per_%_of_biaxial_strain": {"(0 0 1)": {"HSE06": -79, "DD-r²SCAN": -78, "r²SCAN": -74}}, "meV_per_%_of_strain_under_uniaxial_stress": {"[1 1 0]": {"HSE06": -38, "DD-r²SCAN": -38, "r²SCAN": -36}}}}], "agreement_of_the_methods": "Each of the defect's volumes and slopes has 3 methods. Of the 4 that aren't close to zero, they agree on every sign, and their range is a median 5% of the largest size.", "series_in_HSE06": {"hydrostatic_pressure": {"volume_change_%": [-1.5, 0.0, 1.5], "pressure_GPa": [1.32, 0.0, -1.23], "band_gap_eV": [1.074, 1.096, 1.118], "charge_+1": {"change_in_formation_energy_meV": [93, 0, -89], "the_same_at_the_conduction_band_meV": [71, 0, -67], "mean_distance_from_Cr_to_its_4_nearest_Si_Å": [2.502, 2.512, 2.521]}}, "biaxial_strain_on_(0 0 1)": {"strain_%": [-2.0, -1.0, 0.0, 1.0, 2.0], "stress_GPa": [-3.53, -1.71, 0.0, 1.6, 3.09], "volume_change_per_unit_strain": 1.29, "band_gap_eV": [0.855, 0.977, 1.096, 0.923, 0.755], "rise_of_the_valence_top_beyond_its_mean_slope_meV": [99, 47, 0, 88, 174], "what_spin–orbit_coupling_would_add_to_that_rise_meV": [1, 0, 0, -29, -40], "charge_+1": {"change_in_formation_energy_meV": [258, 126, 0, 10, 19], "the_same_at_the_conduction_band_meV": [16, 7, 0, -163, -322], "mean_distance_from_Cr_to_its_4_nearest_Si_Å": [2.496, 2.504, 2.512, 2.52, 2.529]}}, "uniaxial_stress_along_[1 1 0]": {"strain_%": [-1.0, 0.0, 1.0], "stress_GPa": [-1.62, 0.0, 1.55], "volume_change_per_unit_strain": 0.62, "band_gap_eV": [0.991, 1.096, 1.006], "rise_of_the_valence_top_beyond_its_mean_slope_meV": [71, 0, 42], "what_spin–orbit_coupling_would_add_to_that_rise_meV": [-24, 0, -8], "charge_+1": {"change_in_formation_energy_meV": [108, 0, 4], "the_same_at_the_conduction_band_meV": [3, 0, -87], "mean_distance_from_Cr_to_its_4_nearest_Si_Å": [2.508, 2.512, 2.516]}}}, "run_times": ["HSE06 relaxation and search for lower states of the perfect supercell, in the DFT code (256 atoms): 55 s on one H200.", "HSE06 relaxation and search for lower states, in the DFT code (257 atoms): 55 s on one H200.", "HSE06 relaxations and searches for lower states under strain of the perfect supercell, in the DFT code, 3 runs (256 atoms): 92 to 180 s each on one H200.", "HSE06 relaxations and searches for lower states under strain, in the DFT code (257 atoms): 400 s on one H200.", "DD-r²SCAN relaxation and search for lower states of the perfect supercell, in the DFT code (256 atoms): 102 s on one H200.", "DD-r²SCAN relaxation and search for lower states, in the DFT code (257 atoms): 106 s on one H200.", "r²SCAN relaxation and search for lower states of the perfect supercell, in the DFT code (256 atoms): 176 s on 32 vCPUs (AMD EPYC).", "r²SCAN relaxation and search for lower states, in the DFT code (257 atoms): 529 s on 32 vCPUs (Intel Xeon)."]}